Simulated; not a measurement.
{"series": "The size of Sb on a site of Hf in crystals with a gap, at the charge -1", "what_changes": "the host", "about": "These values are gathered from the members' own records, and the series may have further members that aren't given here. A pair of members is compared in the methods that have both. The methods disagree on it if two put it in opposite orders, each by more than any stated margin, and it's otherwise too close to tell if one is within that margin. Signs are counted likewise. A percentage is null where the mean size is within the margin. Agreement between methods doesn't show that they're right.", "quantities": [{"quantity": "the relaxation volume with the Fermi level tied to the valence band's edge, in Å³", "methods_and_checks": ["Plane-wave PAW DFT, from supercells' stresses, with each method on its own lattice. Against measurements, and as a share of their mean size, HSE06 missed the volumes of 12 dopants in Si, Ge, GaAs and diamond by 20% on average, the pressure shifts of 16 levels in Si, Ge, GaAs and InP by 19%, and the traceless dipoles of 6 defects in Si and diamond by 26%, with every clear sign right. Most of those levels' shifts are largely the band's own. No other host was checked, and so no oxide or nitride."], "members": [{"member": "polar Hf0.5Zr0.5O2 with its cations ordered", "HSE06": 9.5, "DD-r²SCAN": 9.6, "r²SCAN": 9.7}, {"member": "zircon-type HfSiO4", "HSE06": 11.4, "DD-r²SCAN": 11.0, "r²SCAN": 11.4}], "agreement": {"margin": 0.7, "all methods": {"on_each_member's_sign": {"agree": 2, "disagree": 0}, "on_each_pair's_order": {"agree": 1, "disagree": 0}}, "DD-r²SCAN against HSE06": {"on_each_member's_sign": {"agree": 2, "disagree": 0}, "on_each_pair's_order": {"agree": 1, "disagree": 0}, "mean_difference": -0.15, "mean_absolute_difference_as_percent_of_the_mean_size": 2.4, "mean_absolute_difference_in_changes_between_members_as_percent_of_their_mean_size": 26.3}, "r²SCAN against HSE06": {"on_each_member's_sign": {"agree": 2, "disagree": 0}, "on_each_pair's_order": {"agree": 1, "disagree": 0}, "mean_difference": 0.1, "mean_absolute_difference_as_percent_of_the_mean_size": 1.0, "mean_absolute_difference_in_changes_between_members_as_percent_of_their_mean_size": 10.5}}}]}